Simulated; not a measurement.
{"series": "Selective deposition: each precursor on a layer of SiMe₂(NMe₂)₂ [bis(dimethylamino)dimethylsilane] on bare C54-TiSi₂(001)", "what_changes": "the precursor", "about": "These values are gathered from the members' own records, and the series may have further members that aren't given here. A pair of members is compared in the methods that have both. The methods disagree on it if two put it in opposite orders, each by more than any stated margin, and it's otherwise too close to tell if one is within that margin. Signs are counted likewise. A percentage is null where the mean size is within the margin. Agreement between methods doesn't show that they're right.", "quantities": [{"quantity": "the whole precursor's adsorption energy on the full layer, in eV", "methods_and_checks": ["Plane-wave PAW DFT on slabs in the DFT code. Learned potentials proposed the structures, r²SCAN+rVV10 converged them, and any other method is a single point on those. Energies have no zero-point terms. Each member has the fastest of its searched reactions, by transition-state theory at 250 °C and 10 Pa, so the sort can change along the series. A product can fall back until its by-product leaves, or until a further step uses it up, which is assumed to take a second. An H atom that splits off an arriving molecule on a metal is assumed not to return. The layer is one packing in a small periodic cell, on an ideal slab, and a missing molecule repeats in every cell. A real layer has a range of gaps, and boundaries and dirt, and can spread aside to make room. A co-reactant can also change it, as by hydrolysing a silane's remaining ligands. So these numbers don't say whether a real film grows. No barrier in a layer has been checked against a measurement. Forty cases on layers were searched again, from another seed and with twice the effort. In r²SCAN+rVV10, 76 bound states moved by 0.06 eV on average (5% of the binding), and three were lower by 0.2 to 0.9 eV. 126 reactions' tops moved by 0.15 eV (13% of their mean distance from the gas's level): 12 were lower by 0.2 to 1.3 eV, and 14 higher by 0.2 to 1.0. So the fastest rate at 250 °C moved over a hundredfold on 17 of 75 faces. Both searches share their potentials and their rules for sites, and can miss the same path. These are calculated steps on ideal slabs, and no forecast of whether or where a film grows, even where the methods agree. A rule that we built on such steps called 22 of 50 published cases of selective deposition rightly (44%), where always saying “no selectivity” gets 25."], "members": [{"member": "Hf(NMe₂)₄ [tetrakis(dimethylamido)hafnium]", "r²SCAN+rVV10": -0.69, "rev-vdW-DF2": -0.61, "optB88-vdW": -0.89}, {"member": "HfCl₄ [hafnium tetrachloride]", "note": "It binds more strongly beyond a barrier to its entry.", "r²SCAN+rVV10": -0.46, "rev-vdW-DF2": -0.32, "optB88-vdW": -0.49}, {"member": "MoCl₅ [molybdenum pentachloride]", "r²SCAN+rVV10": -5.96, "rev-vdW-DF2": -5.45, "optB88-vdW": -5.49}, {"member": "MoO₂Cl₂ [dichlorodioxomolybdenum]", "r²SCAN+rVV10": -4.98, "rev-vdW-DF2": -4.49, "optB88-vdW": -4.63}, {"member": "Ru(tmm)(CO)₃ [tricarbonyl(trimethylenemethane)ruthenium]", "r²SCAN+rVV10": -1.65, "rev-vdW-DF2": -1.4, "optB88-vdW": -1.43}], "agreement": {"margin": 0.1, "all methods": {"on_each_member's_sign": {"agree": 5, "disagree": 0}, "on_each_pair's_order": {"agree": 10, "disagree": 0}}, "rev-vdW-DF2 against r²SCAN+rVV10": {"on_each_member's_sign": {"agree": 5, "disagree": 0}, "on_each_pair's_order": {"agree": 10, "disagree": 0}, "mean_difference": 0.294, "mean_absolute_difference_as_percent_of_the_mean_size": 10.7, "mean_absolute_difference_in_changes_between_members_as_percent_of_their_mean_size": 7.9}, "optB88-vdW against r²SCAN+rVV10": {"on_each_member's_sign": {"agree": 5, "disagree": 0}, "on_each_pair's_order": {"agree": 10, "disagree": 0}, "mean_difference": 0.162, "mean_absolute_difference_as_percent_of_the_mean_size": 9.2, "mean_absolute_difference_in_changes_between_members_as_percent_of_their_mean_size": 11.2}}}, {"quantity": "the energy of the fastest reaction's top on the full layer, from the reactants, in eV", "methods_and_checks": ["Plane-wave PAW DFT on slabs in the DFT code. Learned potentials proposed the structures, r²SCAN+rVV10 converged them, and any other method is a single point on those. Energies have no zero-point terms. Each member has the fastest of its searched reactions, by transition-state theory at 250 °C and 10 Pa, so the sort can change along the series. A product can fall back until its by-product leaves, or until a further step uses it up, which is assumed to take a second. An H atom that splits off an arriving molecule on a metal is assumed not to return. The layer is one packing in a small periodic cell, on an ideal slab, and a missing molecule repeats in every cell. A real layer has a range of gaps, and boundaries and dirt, and can spread aside to make room. A co-reactant can also change it, as by hydrolysing a silane's remaining ligands. So these numbers don't say whether a real film grows. No barrier in a layer has been checked against a measurement. Forty cases on layers were searched again, from another seed and with twice the effort. In r²SCAN+rVV10, 76 bound states moved by 0.06 eV on average (5% of the binding), and three were lower by 0.2 to 0.9 eV. 126 reactions' tops moved by 0.15 eV (13% of their mean distance from the gas's level): 12 were lower by 0.2 to 1.3 eV, and 14 higher by 0.2 to 1.0. So the fastest rate at 250 °C moved over a hundredfold on 17 of 75 faces. Both searches share their potentials and their rules for sites, and can miss the same path. These are calculated steps on ideal slabs, and no forecast of whether or where a film grows, even where the methods agree. A rule that we built on such steps called 22 of 50 published cases of selective deposition rightly (44%), where always saying “no selectivity” gets 25."], "members": [{"member": "Hf(NMe₂)₄ [tetrakis(dimethylamido)hafnium]", "note": "Hf(NMe₂)₄ → C₈H₂₃HfN₄* + H*, by C–H scission. Its product has a HfC₈H₂₃N₄ with no bond to the face or the layer. Whether that would stay wasn't calculated.", "r²SCAN+rVV10": 0.93, "rev-vdW-DF2": 0.97, "optB88-vdW": 0.7}, {"member": "HfCl₄ [hafnium tetrachloride]", "note": "HfCl₄ → HfCl₄*, between the inhibitors. Its top is a constrained structure, and no saddle. Somewhere on its path other bonds changed too, or an inhibitor was pushed up.", "r²SCAN+rVV10": -0.39, "rev-vdW-DF2": -0.16, "optB88-vdW": -0.33}, {"member": "MoCl₅ [molybdenum pentachloride]", "note": "MoCl₅ → MoCl₄* + Cl*. Its top is a constrained structure, and no saddle. Somewhere on its path inhibitors have moved across the face, with no barrier calculated for that. Somewhere on its path other bonds changed too, or an inhibitor was pushed up.", "r²SCAN+rVV10": -5.76, "rev-vdW-DF2": -5.23, "optB88-vdW": -5.3}, {"member": "MoO₂Cl₂ [dichlorodioxomolybdenum]", "note": "MoO₂Cl₂ → MoO₂Cl* + Cl*. It's taken to have no barrier, which DFT didn't test."}, {"member": "Ru(tmm)(CO)₃ [tricarbonyl(trimethylenemethane)ruthenium]", "note": "[C₂H₆N]* + Ru(tmm)(CO)₃ → [C₂H₆N]Ru(tmm)(CO)₂* + CO, where the inhibitor's group is in square brackets. Its top is a constrained structure, and no saddle. The path was still rising at its top, so the true one may be higher, unless that rise was only the springs' strain.", "r²SCAN+rVV10": 2.45, "rev-vdW-DF2": 2.52, "optB88-vdW": 2.36}], "agreement": {"margin": 0.1, "all methods": {"on_each_member's_sign": {"agree": 4, "disagree": 0}, "on_each_pair's_order": {"agree": 6, "disagree": 0}}, "rev-vdW-DF2 against r²SCAN+rVV10": {"on_each_member's_sign": {"agree": 4, "disagree": 0}, "on_each_pair's_order": {"agree": 6, "disagree": 0}, "mean_difference": 0.217, "mean_absolute_difference_as_percent_of_the_mean_size": 9.1, "mean_absolute_difference_in_changes_between_members_as_percent_of_their_mean_size": 6.3}, "optB88-vdW against r²SCAN+rVV10": {"on_each_member's_sign": {"agree": 4, "disagree": 0}, "on_each_pair's_order": {"agree": 6, "disagree": 0}, "mean_difference": 0.05, "mean_absolute_difference_as_percent_of_the_mean_size": 8.8, "mean_absolute_difference_in_changes_between_members_as_percent_of_their_mean_size": 8.6}}}, {"quantity": "the whole precursor's adsorption energy on the layer with one molecule missing, in eV", "methods_and_checks": ["Plane-wave PAW DFT on slabs in the DFT code. Learned potentials proposed the structures, r²SCAN+rVV10 converged them, and any other method is a single point on those. Energies have no zero-point terms. Each member has the fastest of its searched reactions, by transition-state theory at 250 °C and 10 Pa, so the sort can change along the series. A product can fall back until its by-product leaves, or until a further step uses it up, which is assumed to take a second. An H atom that splits off an arriving molecule on a metal is assumed not to return. The layer is one packing in a small periodic cell, on an ideal slab, and a missing molecule repeats in every cell. A real layer has a range of gaps, and boundaries and dirt, and can spread aside to make room. A co-reactant can also change it, as by hydrolysing a silane's remaining ligands. So these numbers don't say whether a real film grows. No barrier in a layer has been checked against a measurement. Forty cases on layers were searched again, from another seed and with twice the effort. In r²SCAN+rVV10, 76 bound states moved by 0.06 eV on average (5% of the binding), and three were lower by 0.2 to 0.9 eV. 126 reactions' tops moved by 0.15 eV (13% of their mean distance from the gas's level): 12 were lower by 0.2 to 1.3 eV, and 14 higher by 0.2 to 1.0. So the fastest rate at 250 °C moved over a hundredfold on 17 of 75 faces. Both searches share their potentials and their rules for sites, and can miss the same path. These are calculated steps on ideal slabs, and no forecast of whether or where a film grows, even where the methods agree. A rule that we built on such steps called 22 of 50 published cases of selective deposition rightly (44%), where always saying “no selectivity” gets 25."], "members": [{"member": "Hf(NMe₂)₄ [tetrakis(dimethylamido)hafnium]", "r²SCAN+rVV10": -3.21, "rev-vdW-DF2": -2.91, "optB88-vdW": -3.16}, {"member": "HfCl₄ [hafnium tetrachloride]", "r²SCAN+rVV10": -3.9, "rev-vdW-DF2": -3.62, "optB88-vdW": -3.74}, {"member": "MoCl₅ [molybdenum pentachloride]", "r²SCAN+rVV10": -7.82, "rev-vdW-DF2": -7.31, "optB88-vdW": -7.4}, {"member": "MoO₂Cl₂ [dichlorodioxomolybdenum]", "r²SCAN+rVV10": -5.18, "rev-vdW-DF2": -4.73, "optB88-vdW": -4.86}, {"member": "Ru(tmm)(CO)₃ [tricarbonyl(trimethylenemethane)ruthenium]", "r²SCAN+rVV10": -3.15, "rev-vdW-DF2": -2.85, "optB88-vdW": -2.88}], "agreement": {"margin": 0.1, "all methods": {"on_each_member's_sign": {"agree": 5, "disagree": 0}, "on_each_pair's_order": {"agree": 9, "disagree": 0, "too_close_to_tell": 1}}, "rev-vdW-DF2 against r²SCAN+rVV10": {"on_each_member's_sign": {"agree": 5, "disagree": 0}, "on_each_pair's_order": {"agree": 9, "disagree": 0, "too_close_to_tell": 1}, "mean_difference": 0.368, "mean_absolute_difference_as_percent_of_the_mean_size": 7.9, "mean_absolute_difference_in_changes_between_members_as_percent_of_their_mean_size": 5.4}, "optB88-vdW against r²SCAN+rVV10": {"on_each_member's_sign": {"agree": 5, "disagree": 0}, "on_each_pair's_order": {"agree": 9, "disagree": 0, "too_close_to_tell": 1}, "mean_difference": 0.244, "mean_absolute_difference_as_percent_of_the_mean_size": 5.2, "mean_absolute_difference_in_changes_between_members_as_percent_of_their_mean_size": 8.0}}}, {"quantity": "the energy of the fastest reaction's top on the layer with one molecule missing, from the reactants, in eV", "methods_and_checks": ["Plane-wave PAW DFT on slabs in the DFT code. Learned potentials proposed the structures, r²SCAN+rVV10 converged them, and any other method is a single point on those. Energies have no zero-point terms. Each member has the fastest of its searched reactions, by transition-state theory at 250 °C and 10 Pa, so the sort can change along the series. A product can fall back until its by-product leaves, or until a further step uses it up, which is assumed to take a second. An H atom that splits off an arriving molecule on a metal is assumed not to return. The layer is one packing in a small periodic cell, on an ideal slab, and a missing molecule repeats in every cell. A real layer has a range of gaps, and boundaries and dirt, and can spread aside to make room. A co-reactant can also change it, as by hydrolysing a silane's remaining ligands. So these numbers don't say whether a real film grows. No barrier in a layer has been checked against a measurement. Forty cases on layers were searched again, from another seed and with twice the effort. In r²SCAN+rVV10, 76 bound states moved by 0.06 eV on average (5% of the binding), and three were lower by 0.2 to 0.9 eV. 126 reactions' tops moved by 0.15 eV (13% of their mean distance from the gas's level): 12 were lower by 0.2 to 1.3 eV, and 14 higher by 0.2 to 1.0. So the fastest rate at 250 °C moved over a hundredfold on 17 of 75 faces. Both searches share their potentials and their rules for sites, and can miss the same path. These are calculated steps on ideal slabs, and no forecast of whether or where a film grows, even where the methods agree. A rule that we built on such steps called 22 of 50 published cases of selective deposition rightly (44%), where always saying “no selectivity” gets 25."], "members": [{"member": "Hf(NMe₂)₄ [tetrakis(dimethylamido)hafnium]", "note": "Hf(NMe₂)₄ → Hf(NMe₂)₃* + NMe₂*. Somewhere on its path other bonds changed too, or an inhibitor was pushed up.", "r²SCAN+rVV10": -2.68, "rev-vdW-DF2": -2.42, "optB88-vdW": -2.66}, {"member": "HfCl₄ [hafnium tetrachloride]", "note": "HfCl₄ → HfCl₃* + Cl*. It rises to its products. Somewhere on its path other bonds changed too, or an inhibitor was pushed up."}, {"member": "MoCl₅ [molybdenum pentachloride]", "note": "MoCl₅ → MoCl₄* + Cl*. Somewhere on its path other bonds changed too, or an inhibitor was pushed up.", "r²SCAN+rVV10": -7.72, "rev-vdW-DF2": -7.2, "optB88-vdW": -7.32}, {"member": "MoO₂Cl₂ [dichlorodioxomolybdenum]", "note": "MoO₂Cl₂ → MoO₂Cl* + Cl*, where the product has changes beyond this equation (1 more Cl parted from the Mo). It's taken to have no barrier, which DFT didn't test. Somewhere on its path other bonds changed too, or an inhibitor was pushed up."}, {"member": "Ru(tmm)(CO)₃ [tricarbonyl(trimethylenemethane)ruthenium]", "note": "Ru(tmm)(CO)₃ → Ru(CO)₃* + tmm*. It's taken to have no barrier, which DFT didn't test. Somewhere on its path other bonds changed too, or an inhibitor was pushed up."}], "agreement": {"margin": 0.1, "all methods": {"on_each_member's_sign": {"agree": 2, "disagree": 0}, "on_each_pair's_order": {"agree": 1, "disagree": 0}}, "rev-vdW-DF2 against r²SCAN+rVV10": {"on_each_member's_sign": {"agree": 2, "disagree": 0}, "on_each_pair's_order": {"agree": 1, "disagree": 0}, "mean_difference": 0.39, "mean_absolute_difference_as_percent_of_the_mean_size": 7.5, "mean_absolute_difference_in_changes_between_members_as_percent_of_their_mean_size": 5.2}, "optB88-vdW against r²SCAN+rVV10": {"on_each_member's_sign": {"agree": 2, "disagree": 0}, "on_each_pair's_order": {"agree": 1, "disagree": 0}, "mean_difference": 0.21, "mean_absolute_difference_as_percent_of_the_mean_size": 4.0, "mean_absolute_difference_in_changes_between_members_as_percent_of_their_mean_size": 7.5}}}]}